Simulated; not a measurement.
{"series": "added HX (6.7 per nm²), on amorphous HfO₂ with 6.7 OH per nm²", "what_changes": "the halogen X", "about": "These values are gathered from the members' own records, and the series may have further members that aren't given here. A pair of members is compared in the methods that have both. The methods disagree on it if two put it in opposite orders, each by more than any stated margin, and it's otherwise too close to tell if one is within that margin. Signs are counted likewise. A percentage is null where the mean size is within the margin. Agreement between methods doesn't show that they're right.", "quantities": [{"quantity": "the mean energy of HX(g) → HX(surface, split or whole), in eV", "methods_and_checks": ["r²SCAN+rVV10, on the lowest structures that a search on learned potentials and DFT's relaxations found. A mean or a change counts from the starting surface. RPBE, rev-vdW-DF2 and HSE06 are single points on the r²SCAN+rVV10 structures and lattice, and of those only rev-vdW-DF2 has dispersion. The cell keeps the untreated lattice, so a modified layer can be strained. Energies have no zero-point, thermal or spin–orbit terms, and none is a barrier. These values haven't been checked against measurements."], "members": [{"member": "F", "note": "Back bonds broken in the cell: 8 (8 of them to the starting surface's bridging OH, NHₓ or F). Added atoms that lie beneath a neighbour, other than H on N, O or a halogen: 0. Still whole: 0 of the 8 HF. New bonds among the surface's own atoms: 3 Hf–O. Formed, and still on the surface: 6 H₂O (3 bonded to an atom of the surface).", "r²SCAN+rVV10": -1.45, "RPBE": -0.87, "rev-vdW-DF2": -1.28, "HSE06": -1.17}, {"member": "Cl", "note": "Back bonds broken in the cell: 5 (4 of them to the starting surface's bridging OH, NHₓ or F). Added atoms that lie beneath a neighbour, other than H on N, O or a halogen: 0. Still whole: 2 of the 8 HCl. New bonds among the surface's own atoms: 4 Hf–O. Formed, and still on the surface: 4 H₂O (4 bonded to an atom of the surface).", "r²SCAN+rVV10": -1.12, "RPBE": -0.43, "rev-vdW-DF2": -0.97, "HSE06": -0.81}], "agreement": {"margin": 0.03, "all methods": {"on_each_member's_sign": {"agree": 2, "disagree": 0}, "on_each_pair's_order": {"agree": 1, "disagree": 0}}, "RPBE against r²SCAN+rVV10": {"on_each_member's_sign": {"agree": 2, "disagree": 0}, "on_each_pair's_order": {"agree": 1, "disagree": 0}, "mean_difference": 0.635, "mean_absolute_difference_as_percent_of_the_mean_size": 49.4, "mean_absolute_difference_in_changes_between_members_as_percent_of_their_mean_size": 33.3}, "rev-vdW-DF2 against r²SCAN+rVV10": {"on_each_member's_sign": {"agree": 2, "disagree": 0}, "on_each_pair's_order": {"agree": 1, "disagree": 0}, "mean_difference": 0.16, "mean_absolute_difference_as_percent_of_the_mean_size": 12.5, "mean_absolute_difference_in_changes_between_members_as_percent_of_their_mean_size": 6.1}, "HSE06 against r²SCAN+rVV10": {"on_each_member's_sign": {"agree": 2, "disagree": 0}, "on_each_pair's_order": {"agree": 1, "disagree": 0}, "mean_difference": 0.295, "mean_absolute_difference_as_percent_of_the_mean_size": 23.0, "mean_absolute_difference_in_changes_between_members_as_percent_of_their_mean_size": 9.1}}}, {"quantity": "the rise of the vacuum level over the slab's inside, in eV", "methods_and_checks": ["r²SCAN+rVV10, on the lowest structures that a search on learned potentials and DFT's relaxations found. A mean or a change counts from the starting surface. RPBE, rev-vdW-DF2 and HSE06 are single points on the r²SCAN+rVV10 structures and lattice, and of those only rev-vdW-DF2 has dispersion. The cell keeps the untreated lattice, so a modified layer can be strained. Energies have no zero-point, thermal or spin–orbit terms, and none is a barrier. These values haven't been checked against measurements. A rebuilt layer's shift of levels depends on the structure that its search ended in, which all the methods share. In 76 such layers a second search moved it by a mean 22% (0.24 eV) in r²SCAN+rVV10, and by up to 2 eV, with a change of sign. It moved 78 plain overlayers' shifts by a mean 4%, and seven of those by 0.05 to 0.5 eV."], "members": [{"member": "F", "r²SCAN+rVV10": 0.86, "RPBE": 0.82, "rev-vdW-DF2": 0.8, "HSE06": 0.94}, {"member": "Cl", "r²SCAN+rVV10": 1.74, "RPBE": 1.74, "rev-vdW-DF2": 1.67, "HSE06": 1.76}], "agreement": {"margin": 0.03, "all methods": {"on_each_member's_sign": {"agree": 2, "disagree": 0}, "on_each_pair's_order": {"agree": 1, "disagree": 0}}, "RPBE against r²SCAN+rVV10": {"on_each_member's_sign": {"agree": 2, "disagree": 0}, "on_each_pair's_order": {"agree": 1, "disagree": 0}, "mean_difference": -0.02, "mean_absolute_difference_as_percent_of_the_mean_size": 1.5, "mean_absolute_difference_in_changes_between_members_as_percent_of_their_mean_size": 4.5}, "rev-vdW-DF2 against r²SCAN+rVV10": {"on_each_member's_sign": {"agree": 2, "disagree": 0}, "on_each_pair's_order": {"agree": 1, "disagree": 0}, "mean_difference": -0.065, "mean_absolute_difference_as_percent_of_the_mean_size": 5.0, "mean_absolute_difference_in_changes_between_members_as_percent_of_their_mean_size": 1.1}, "HSE06 against r²SCAN+rVV10": {"on_each_member's_sign": {"agree": 2, "disagree": 0}, "on_each_pair's_order": {"agree": 1, "disagree": 0}, "mean_difference": 0.05, "mean_absolute_difference_as_percent_of_the_mean_size": 3.8, "mean_absolute_difference_in_changes_between_members_as_percent_of_their_mean_size": 6.8}}}, {"quantity": "the energy to take off HfX₄(g), in eV", "methods_and_checks": ["r²SCAN+rVV10. Each value is one local removal from the lowest structure that a search found, with ligands from within 5 Å. What stays behind was only relaxed, so a value is an upper bound, and can jump by several eV between members with the atom that was within reach and how well its hole heals. All the methods share those structures, so their agreement doesn't make such a jump a trend in etching. None has been checked against a measurement. RPBE, rev-vdW-DF2 and HSE06 are single points on the r²SCAN+rVV10 structures and lattice, and of those only rev-vdW-DF2 has dispersion. The cell keeps the untreated lattice, so a modified layer can be strained. Energies have no zero-point, thermal or spin–orbit terms, and none is a barrier."], "members": [{"member": "F", "note": "Bonds cut: 5 Hf–O and 4 Hf–F. It had 1 of its 4 ligands, and took 3 from other atoms.", "r²SCAN+rVV10": 6.4, "RPBE": 3.04, "rev-vdW-DF2": 5.43, "HSE06": 4.98}, {"member": "Cl", "note": "Bonds cut: 4 Hf–O, 1 Cl–H and 1 Hf–Cl. It had 3 of its 4 ligands, and took 1 from other atoms. With the rest in its lowest known form it would be 3.12 eV in r²SCAN+rVV10.", "r²SCAN+rVV10": 4.09, "RPBE": 0.92, "rev-vdW-DF2": 3.45, "HSE06": 2.73}], "agreement": {"margin": 0.03, "all methods": {"on_each_member's_sign": {"agree": 2, "disagree": 0}, "on_each_pair's_order": {"agree": 1, "disagree": 0}}, "RPBE against r²SCAN+rVV10": {"on_each_member's_sign": {"agree": 2, "disagree": 0}, "on_each_pair's_order": {"agree": 1, "disagree": 0}, "mean_difference": -3.27, "mean_absolute_difference_as_percent_of_the_mean_size": 62.2, "mean_absolute_difference_in_changes_between_members_as_percent_of_their_mean_size": 8.2}, "rev-vdW-DF2 against r²SCAN+rVV10": {"on_each_member's_sign": {"agree": 2, "disagree": 0}, "on_each_pair's_order": {"agree": 1, "disagree": 0}, "mean_difference": -0.805, "mean_absolute_difference_as_percent_of_the_mean_size": 15.3, "mean_absolute_difference_in_changes_between_members_as_percent_of_their_mean_size": 14.3}, "HSE06 against r²SCAN+rVV10": {"on_each_member's_sign": {"agree": 2, "disagree": 0}, "on_each_pair's_order": {"agree": 1, "disagree": 0}, "mean_difference": -1.39, "mean_absolute_difference_as_percent_of_the_mean_size": 26.5, "mean_absolute_difference_in_changes_between_members_as_percent_of_their_mean_size": 2.6}}}, {"quantity": "the energy to take off H₂O(g), in eV", "methods_and_checks": ["r²SCAN+rVV10. Each value is one local removal from the lowest structure that a search found, with ligands from within 5 Å. What stays behind was only relaxed, so a value is an upper bound, and can jump by several eV between members with the atom that was within reach and how well its hole heals. All the methods share those structures, so their agreement doesn't make such a jump a trend in etching. None has been checked against a measurement. RPBE, rev-vdW-DF2 and HSE06 are single points on the r²SCAN+rVV10 structures and lattice, and of those only rev-vdW-DF2 has dispersion. The cell keeps the untreated lattice, so a modified layer can be strained. Energies have no zero-point, thermal or spin–orbit terms, and none is a barrier."], "members": [{"member": "F", "note": "Bonds cut: none. It had 2 of its 2 ligands already.", "r²SCAN+rVV10": 0.89, "RPBE": 0.44, "rev-vdW-DF2": 0.83, "HSE06": 0.68}, {"member": "Cl", "note": "Bonds cut: 1 Hf–O. It had 2 of its 2 ligands already. With the rest in its lowest known form it would be 0.73 eV in r²SCAN+rVV10.", "r²SCAN+rVV10": 1.24, "RPBE": 0.45, "rev-vdW-DF2": 1.08, "HSE06": 0.91}], "agreement": {"margin": 0.03, "all methods": {"on_each_member's_sign": {"agree": 2, "disagree": 0}, "on_each_pair's_order": {"agree": 0, "disagree": 0, "too_close_to_tell": 1}}, "RPBE against r²SCAN+rVV10": {"on_each_member's_sign": {"agree": 2, "disagree": 0}, "on_each_pair's_order": {"agree": 0, "disagree": 0, "too_close_to_tell": 1}, "mean_difference": -0.62, "mean_absolute_difference_as_percent_of_the_mean_size": 58.2, "mean_absolute_difference_in_changes_between_members_as_percent_of_their_mean_size": 97.1}, "rev-vdW-DF2 against r²SCAN+rVV10": {"on_each_member's_sign": {"agree": 2, "disagree": 0}, "on_each_pair's_order": {"agree": 1, "disagree": 0}, "mean_difference": -0.11, "mean_absolute_difference_as_percent_of_the_mean_size": 10.3, "mean_absolute_difference_in_changes_between_members_as_percent_of_their_mean_size": 28.6}, "HSE06 against r²SCAN+rVV10": {"on_each_member's_sign": {"agree": 2, "disagree": 0}, "on_each_pair's_order": {"agree": 1, "disagree": 0}, "mean_difference": -0.27, "mean_absolute_difference_as_percent_of_the_mean_size": 25.4, "mean_absolute_difference_in_changes_between_members_as_percent_of_their_mean_size": 34.3}}}]}